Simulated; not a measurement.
{"film": "amorphous In–Si oxide (In:Si = 5:1)", "defect": "an oxygen vacancy", "series": "Oxygen vacancies in amorphous In–Si oxide (In:Si = 5:1), from site to site", "method": "Plane-wave PAW DFT in our DFT code, at the one k-point (¼, ¼, ¼) and at the film's own fixed lattice. r²SCAN found the structures, with the middle of a smooth cutoff at 330 eV in the searches and then at 540 eV. HSE06, DD-PBE0 and HISS are single points at those structures, at 510 eV. DD-PBE0 has 1/ε∞ = 0.274 of exact exchange, by the film's calculated ε∞, and HISS is a double range-separated hybrid. An even number of electrons was relaxed without spin, and then tested for a lower magnetic state in r²SCAN, but in the hybrids only at saddles with a narrow gap. \"HSE06, relaxed\" is no single point, but has each structure converged again in HSE06. At each charge DFT relaxed starting structures about the site, and for a full shell that stayed there a learned potential proposed more. The lowest form at the site was taken, which needn't be the lowest in the cell. Where hops were searched, it then settled, step by step, into any lower minimum that it reaches with its electrons kept, either over less than 0.2 eV or, if that minimum is no hop away, by a way no higher than its lowest hop. Values are for the settled form unless they say otherwise. A vacancy lies at that O site of the perfect film which is left over when all O are matched to those by the least movement, so it can move while trapped electrons stay on some of the same metals. An ionised one often settles at another site, and its main level then includes that move. Annealing, which wasn't done, would let an ionised one find lower sites and the glass close up further about it, and so raise its levels. Where no other start held two electrons, some moved metals or an O by 1 to 3 Å to make room for them, and how fast such a form arises is unknown. A hop moves an O or H by over 1.5 Å to another site, or changes what an H is bonded to. It keeps any trapped electrons at every minimum and saddle on its way, and in r²SCAN has a barrier back of at least 0.15 eV. Its barrier is r²SCAN's highest saddle over the start, with no zero-point energy or correction for images. Where it has several, those within 0.1 eV of that one were tested too, and some lower ones, as where its prefactor is large. Its rate adds the waiting time over any of them that lengthens the wait by a quarter or more in some method. An untested one may still be the slowest. A rate is along that one way, and counts no time in any minimum but the start. A hop's end may fall further. A single hop may be undone, so these aren't the activation energies of diffusion. Climbing-image nudged elastic bands (NEBs) ran towards the likeliest neighbouring minima. A saddle was sought at each hump, and any that converged was relaxed down both sides, until saddles, or NEBs with no hump, joined the two ends, or a few rounds had run. The lowest hops found are given, with each sort of end in turn. Rates are from harmonic transition-state theory with quantum modes and no thermal expansion, times Skodje and Truhlar's tunnelling factor for a parabolic barrier. A prefactor is one saddle's rate divided by exp(−barrier/kT), so it includes the zero-point energy, which the barrier leaves out. Every method's rate has r²SCAN's prefactor, in which any other mode within 15 cm⁻¹ of zero counts as 15. The modes are the whole cell's, at the lower cutoff. Structures and charges are r²SCAN's. A metal counts as bonded to O and to H within 2.65 and 2.45 Å for In and 2.15 and 1.95 Å for Si. A bond to O is broken or made if it passes that by 0.15 Å on both sides. Coordinates are in Å from the O, the vacant site, the H or the middle of two H.", "film's_making": "The film is modelled by 6 cubic and periodic cells of 155 atoms, with no surface and no hydrogen of their own. They're fully oxidised (In at +3, Si at +4), so no cation dopes them, and they have no carriers. A learned potential cooled each from a melt, at 30 K/ps from 1,900 to 700 K, at no pressure. Its cations began mixed at random, and cells so small can't show whether they would separate. r²SCAN relaxed the cells to zero pressure, though a cube keeps a shear stress, mostly of 1 to 2 GPa, and aged them: it put a vacancy (neutral, and +2) or a proton at each O, or a hydride beside each metal atom, relaxed, undid that and relaxed again, and kept forms that were over 0.04 eV lower with no O–O or metal–metal bond. A wider search can still find lower ones. A sputtered or ALD film isn't made so, and its structure may differ.", "known_errors": "A random sample of defects was repeated, across some tens of amorphous oxides of In or Sn with various other cations. At the same structures, 55 r²SCAN barriers differed in VASP by 0.04 eV (root mean square; 5% of their mean). Against the RPA at the same structures, 227 barriers differed by 14% of their mean in r²SCAN, 8% in HSE06, 7% in DD-PBE0 and 18% in HISS (root mean squares). On average r²SCAN's were 7% lower, and HISS's 7% higher. The following tests are of the same methods in amorphous In–Ga–Zn oxides, and not in this film. At 34 sites r²SCAN's search was repeated with twice the effort and another seed. Of their 50 lowest barriers, 37 stayed within 0.05 eV. The rest moved by a median of 24%, and three several-fold, mostly as the defect began in another form. At the full cutoff and with opposite finite differences, 12 hops' r²SCAN prefactors moved by 0.08 of a decade (root mean square; 20%), but the harmonic approximation itself wasn't tested. Converged again in cells eight times as large, in r²SCAN at the lower cutoff, 61 barriers moved by 0.10 eV (root mean square; 12% of their mean), and most where the defect rearranges the film widely. Nine more had saddles whose filled level lay over r²SCAN's conduction edge or within 0.3 eV of it, and at least four of those ionised. Even with their electrons kept at the defect, the nine fell by 25% on average (17% in HSE06 at those structures), and two by over 75%. ", "lab_check": "Nothing that this method gives for defects in this film has been checked against measurements. Against six measured amorphous oxides with Sn or Mg, HSE06's gaps were on average 31% too narrow, and HISS's and DD-PBE0's 12 and 15% off (root mean squares). What follows is of the same method in oxides of In, Ga and Zn alone. We found no measured barrier or rate that is known to be this defect's, so these values are unchecked. Models of films' anneals and transistors' drift that were built on like calculations have missed their tests against measurements.", "cell": {"atoms": "In50 Si10 O95", "side_Å": 12.6, "film's_density_g/cm³": 6.14}, "site": "cell 1, site 111 (In4), an O that was chosen at random, apart from its cell's others", "charges": [{"charge": "+2", "start": {"vacant_O_site_in_the_perfect_film,_which_isn't_the_chosen_one": {"its_metals_(and_how_many_O_each_has)": "In at 2.15 Å (6 O), In at 2.18 Å (4 O), In at 2.27 Å (5 O), In at 2.28 Å (7 O)", "Bader_charge_e": -1.28, "electron's_potential_energy_over_the_mean_at_O_eV": -0.01}}, "search": "20 relaxations at neighbouring places, 47 NEBs and 42 saddles", "hops": [{"hop": "the vacancy moves", "saddles_on_the_way": 2, "at_the_highest": "a rearrangement on the way", "film's_change": {"furthest_move": "O by 1.76 Å", "move_over_0.5_Å": "2 O", "bonds_broken": "2 In–O", "bonds_made": "2 In–O"}, "saddle": {"its_unstable_mode_moves_most": "O", "moving_O's_metals": "In at 2.05 Å (5 O), In at 2.17 Å (6 O)", "atoms_within_3.5_Å_of_the_moving_O_xyz": "O 0.00 0.00 0.00; In -0.98 -1.55 -0.92; In -0.75 1.91 0.68; O 1.46 1.92 0.68; In 1.66 0.34 2.13; In 1.34 1.73 -1.66; O -0.54 2.68 -1.36; O 1.16 -2.07 1.93; O 1.23 -0.09 -2.84; O -2.78 -0.46 -1.32; In 2.46 -1.48 -1.69; O -1.19 -3.09 0.39", "imaginary_wavenumber_cm⁻¹": 78}, "end": {"metals_about_the_emptied_site": "In4"}, "end_over_the_start_eV": {"r²SCAN": 0.06, "HSE06": 0.07, "DD-PBE0": 0.09, "HISS": 0.13, "HSE06, relaxed": 0.09}, "barrier_eV": {"r²SCAN": 0.23, "HSE06": 0.33, "DD-PBE0": 0.35, "HISS": 0.46, "HSE06, relaxed": 0.36}, "barrier's_range_across_methods": {"eV": 0.23, "percent_of_their_mean": 66}, "repeats": [{"method": "Exact exchange with RPA correlation in our DFT code, on r²SCAN's orbitals, with a screening cutoff of 200 eV and at the same k-point and structures. The program warns of so coarse a mesh, but in one InGaZnO₄ cell a 2×2×2 one moved a level and two barriers by under 0.01 eV (about 1% of a barrier).", "barrier_eV": 0.33}], "zero-point_change_eV": -0.04, "other_saddles_that_slow_it": [{"over_r²SCAN's_highest_eV": {"r²SCAN": -0.05, "HSE06": -0.09, "DD-PBE0": -0.1, "HISS": -0.16}, "imaginary_wavenumber_cm⁻¹": 114, "zero-point_change_eV": -0.02, "prefactor_THz": {"100 °C": 7.6, "250 °C": 7.0, "400 °C": 6.8}}], "rates": {"100 °C": {"prefactor_THz": 6.8, "log10_of_the_rate_per_second": {"r²SCAN": 9.7, "HSE06": 8.4, "DD-PBE0": 8.1, "HISS": 6.6, "HSE06, relaxed": 7.9}, "range_in_decades": 3.0}, "250 °C": {"prefactor_THz": 6.0, "log10_of_the_rate_per_second": {"r²SCAN": 10.5, "HSE06": 9.6, "DD-PBE0": 9.4, "HISS": 8.4, "HSE06, relaxed": 9.2}, "range_in_decades": 2.1}, "400 °C": {"prefactor_THz": 5.6, "log10_of_the_rate_per_second": {"r²SCAN": 10.9, "HSE06": 10.2, "DD-PBE0": 10.1, "HISS": 9.3, "HSE06, relaxed": 10.0}, "range_in_decades": 1.6}}, "notes": ["Its rates count the other saddle given too, while the barrier and the prefactor beside them are those of r²SCAN's highest alone. A height over it is from single points at both saddles, as the search left them, with spin tested only at a narrow gap. Relaxed HSE06 takes HSE06's."]}, {"hop": "the vacancy moves", "saddles_on_the_way": 3, "film's_change": {"furthest_move": "O by 2.46 Å", "move_over_0.5_Å": "6 O and 2 In", "bonds_broken": "6 In–O", "bonds_made": "4 In–O"}, "saddle": {"its_unstable_mode_moves_most": "O", "moving_O's_metals": "Si at 1.59 Å (4 O), In at 2.02 Å (5 O)", "atoms_within_3.5_Å_of_the_moving_O_xyz": "O 0.00 0.00 0.00; Si 0.38 -0.04 1.54; In 0.44 0.67 -1.85; O -0.96 0.18 2.39; O 1.27 -1.31 1.98; O 1.29 1.32 2.02; O -1.36 -0.64 -2.29; In -2.65 0.92 -0.69; O 2.07 1.80 -1.10; O -1.21 2.02 -2.19; O -3.14 -0.80 0.32; In -0.63 2.57 2.14; O -2.40 2.24 0.95", "imaginary_wavenumber_cm⁻¹": 98}, "end": {"metals_about_the_emptied_site": "In2Si"}, "end_over_the_start_eV": {"r²SCAN": 0.16, "HSE06": 0.15, "DD-PBE0": 0.17, "HISS": 0.22, "HSE06, relaxed": 0.2}, "barrier_eV": {"r²SCAN": 0.45, "HSE06": 0.38, "DD-PBE0": 0.38, "HISS": 0.38, "HSE06, relaxed": 0.42}, "barrier's_range_across_methods": {"eV": 0.08, "percent_of_their_mean": 19}, "zero-point_change_eV": 0.03, "other_saddles_that_slow_it": [{"over_r²SCAN's_highest_eV": {"r²SCAN": -0.22, "HSE06": -0.05, "DD-PBE0": -0.03, "HISS": 0.08}, "imaginary_wavenumber_cm⁻¹": 78, "zero-point_change_eV": -0.04, "prefactor_THz": {"100 °C": 6.8, "250 °C": 6.0, "400 °C": 5.6}}], "rates": {"100 °C": {"prefactor_THz": 0.23, "log10_of_the_rate_per_second": {"r²SCAN": 5.3, "HSE06": 6.3, "DD-PBE0": 6.2, "HISS": 6.1, "HSE06, relaxed": 5.7}, "range_in_decades": 1.0}, "250 °C": {"prefactor_THz": 0.27, "log10_of_the_rate_per_second": {"r²SCAN": 7.1, "HSE06": 7.8, "DD-PBE0": 7.8, "HISS": 7.7, "HSE06, relaxed": 7.4}, "range_in_decades": 0.7}, "400 °C": {"prefactor_THz": 0.29, "log10_of_the_rate_per_second": {"r²SCAN": 8.1, "HSE06": 8.6, "DD-PBE0": 8.6, "HISS": 8.6, "HSE06, relaxed": 8.3}, "range_in_decades": 0.5}}, "notes": ["Its rates count the other saddle given too, while the barrier and the prefactor beside them are those of r²SCAN's highest alone. A height over it is from single points at both saddles, as the search left them, with spin tested only at a narrow gap. Relaxed HSE06 takes HSE06's."]}, {"hop": "the vacancy moves", "saddles_on_the_way": 2, "film's_change": {"furthest_move": "O by 2.95 Å", "move_over_0.5_Å": "10 O and 4 In", "bonds_broken": "15 In–O", "bonds_made": "13 In–O"}, "saddle": {"its_unstable_mode_moves_most": "O", "moving_O's_metals": "In at 2.03 Å (5 O), In at 2.15 Å (6 O), In at 2.58 Å (7 O)", "atoms_within_3.5_Å_of_the_moving_O_xyz": "O 0.00 0.00 0.00; In -0.31 -1.61 -1.20; In -1.24 1.50 -0.93; In -1.07 0.13 2.35; O -1.36 2.01 1.24; O 1.73 1.72 1.53; O 0.47 -2.82 0.41; In 2.50 -0.32 1.52; O -1.70 -0.24 -2.40; O 0.91 -1.15 2.57; O -2.88 -0.14 1.07; O 0.33 2.94 -1.11; Si 0.15 -2.53 1.97; In 2.31 2.52 -0.30; O 2.44 1.34 -2.02; O -1.39 -2.21 2.26; O 1.44 -2.19 -2.27", "imaginary_wavenumber_cm⁻¹": 32}, "end": {"metals_about_the_emptied_site": "In4"}, "end_over_the_start_eV": {"r²SCAN": -0.93, "HSE06": -0.9, "DD-PBE0": -0.89, "HISS": -0.9, "HSE06, relaxed": -0.87}, "barrier_eV": {"r²SCAN": 0.67, "HSE06": 0.83, "DD-PBE0": 0.86, "HISS": 1.03, "HSE06, relaxed": 0.88}, "barrier's_range_across_methods": {"eV": 0.36, "percent_of_their_mean": 42}, "zero-point_change_eV": -0.06, "rates": {"100 °C": {"prefactor_THz": 25.0, "log10_of_the_rate_per_second": {"r²SCAN": 4.3, "HSE06": 2.2, "DD-PBE0": 1.8, "HISS": -0.5, "HSE06, relaxed": 1.5}, "range_in_decades": 4.8}, "250 °C": {"prefactor_THz": 21.0, "log10_of_the_rate_per_second": {"r²SCAN": 6.8, "HSE06": 5.3, "DD-PBE0": 5.0, "HISS": 3.4, "HSE06, relaxed": 4.8}, "range_in_decades": 3.4}, "400 °C": {"prefactor_THz": 20.0, "log10_of_the_rate_per_second": {"r²SCAN": 8.3, "HSE06": 7.1, "DD-PBE0": 6.8, "HISS": 5.6, "HSE06, relaxed": 6.7}, "range_in_decades": 2.7}}}]}, {"charge": "0", "start": {"vacant_O_site_in_the_perfect_film": {"its_metals_(and_how_many_O_each_has)": "In at 2.08 Å (4 O), In at 2.17 Å (6 O), In at 2.26 Å (6 O), In at 2.53 Å (7 O)", "Bader_charge_e": -1.25, "electron's_potential_energy_over_the_mean_at_O_eV": 0.21}, "trapped_electrons": {"of_the_highest_filled_level": "In with 3 O has 28% (and gains 0.72 e)"}}, "search": "13 relaxations at neighbouring places, 12 NEBs and 16 saddles", "ionising": "It can give electrons to the conduction band. In r²SCAN the lowest such way found has its top 0.10 eV over the start. That is only an upper bound, and has no rate, since the band lies well over its true edge at this k-point. That way is lower than any hop that was found at this charge, so in r²SCAN it would probably ionise first.", "hops": [{"hop": "the vacancy moves", "saddles_on_the_way": 1, "film's_change": {"furthest_move": "O by 3.30 Å", "move_over_0.5_Å": "8 O and 2 In", "bonds_broken": "4 In–O", "bonds_made": "7 In–O"}, "saddle": {"its_unstable_mode_moves_most": "O", "moving_O's_metals": "In at 2.00 Å (4 O), In at 2.06 Å (5 O), In at 2.57 Å (5 O)", "atoms_within_3.5_Å_of_the_moving_O_xyz": "O 0.00 0.00 0.00; In -1.45 -0.15 1.36; In 2.00 -0.15 -0.48; O 0.91 1.12 -2.04; In -0.16 -0.92 -2.39; In 0.62 2.84 -0.73; O 2.44 -1.56 1.10; O -3.01 0.74 0.23; O 0.54 -0.89 2.96; O -2.28 -1.23 -2.07; O -1.74 -2.07 2.04; O -1.28 1.30 2.91; O 0.78 2.86 1.80", "imaginary_wavenumber_cm⁻¹": 158}, "end": {"trapped_electrons": {"of_the_highest_filled_level": "In with 4 O has 23% (and gains 0.66 e), In with 4 O has 16% (and gains 0.47 e)", "closest_of_those_metals": "In–In at 2.89 Å, against 3.47 in the perfect film"}, "metals_about_the_emptied_site": "In3"}, "end_over_the_start_eV": {"r²SCAN": 0.11, "HSE06": -0.06, "DD-PBE0": -0.13, "HISS": -0.38, "HSE06, relaxed": -0.09}, "barrier_eV": {"r²SCAN": 1.15, "HSE06": 1.09, "DD-PBE0": 1.07, "HISS": 0.98, "HSE06, relaxed": 1.0}, "barrier's_range_across_methods": {"eV": 0.17, "percent_of_their_mean": 17}, "repeats": [{"method": "Exact exchange with RPA correlation in our DFT code, on r²SCAN's orbitals, with a screening cutoff of 200 eV and at the same k-point and structures. The program warns of so coarse a mesh, but in one InGaZnO₄ cell a 2×2×2 one moved a level and two barriers by under 0.01 eV (about 1% of a barrier).", "barrier_eV": 1.11}], "zero-point_change_eV": 0.01, "rates": {"100 °C": {"prefactor_THz": 11.0, "log10_of_the_rate_per_second": {"HSE06": -1.6, "DD-PBE0": -1.4, "HISS": -0.1, "HSE06, relaxed": -0.5}, "range_in_decades": 1.5}, "250 °C": {"prefactor_THz": 13.0, "log10_of_the_rate_per_second": {"HSE06": 2.6, "DD-PBE0": 2.8, "HISS": 3.7, "HSE06, relaxed": 3.4}, "range_in_decades": 1.1}, "400 °C": {"prefactor_THz": 14.0, "log10_of_the_rate_per_second": {"HSE06": 5.0, "DD-PBE0": 5.1, "HISS": 5.8, "HSE06, relaxed": 5.6}, "range_in_decades": 0.8}}, "notes": ["At the saddle, in r²SCAN, the highest filled level lies over the conduction edge or within 0.3 eV of it, so in a larger cell the band may take its electrons."]}], "notes": ["The search went on past any minimum in which its electrons stayed on the same two metals, or in the same lone pair of a Sn, Sb or Ge, and counted that as its own site.", "At the start, in r²SCAN, the highest filled level lies over the conduction edge or within 0.3 eV of it, so in a larger cell the band may take its electrons."]}], "note_on_the_runs": "A run of rough relaxations has up to four, with the time of all and the steps of the longest.", "run_times": ["rough r²SCAN relaxations of a search, in our DFT code, 11 runs (154 atoms): 79 to 868 s each on 4 vCPUs (AMD EPYC).", "rough r²SCAN bands, with their saddles and descents, in our DFT code, 59 runs (154 atoms): 141 to 3,299 s each on 4 vCPUs (AMD EPYC, Intel Xeon).", "r²SCAN saddle search and single point, in our DFT code, 5 runs (154 atoms): 208 to 579 s each on 8 vCPUs (AMD EPYC, Intel Xeon).", "single points in HSE06, DD-PBE0, HISS, with the search for lower states, in our DFT code, 8 runs (154 atoms): 35 to 181 s each on one H100.", "HSE06 saddle search and single point, in our DFT code, 4 runs (154 atoms): 27 to 52 s each on one H100.", "r²SCAN relaxation and single point, in our DFT code, 4 runs (154 atoms): 141 to 247 s each on 8 vCPUs (AMD EPYC).", "HSE06 relaxation and single point, in our DFT code, 4 runs (154 atoms): 20 to 22 s each on one H100.", "the whole cell's rough r²SCAN force constants, by finite differences, in our DFT code, 7 runs (154 atoms): 130 to 232 s each on one H100.", "single point with r²SCAN, then the RPA, in our DFT code, 4 runs (154 atoms): 79 to 82 s each on one H100.", "single points in r²SCAN, HSE06, DD-PBE0, HISS, with the search for lower states, in our DFT code, 3 runs (154 atoms): 35 to 36 s each on one H100."]}